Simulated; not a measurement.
{"series": "Competing phases: a (100) superlattice of anatase TiO₂ and another oxide, with 3 and 1 planes of cations in turn, stress-free", "what_changes": "that oxide", "about": "These values are gathered from the members' own records, and the series may have further members that aren't given here. A pair of members is compared in the methods that have both. The methods disagree on it if two put it in opposite orders, each by more than any stated margin, and it's otherwise too close to tell if one is within that margin. Signs are counted likewise. A percentage is null where the mean size is within the margin. Agreement between methods doesn't show that they're right.", "quantities": [{"quantity": "its energy over the compounds into which it could split, in meV per formula unit", "methods_and_checks": ["DFT in VASP at 0 K, in small ordered cells, from structures that the learned potential PET-MAD proposed. Each functional has its own relaxations, but for HSE06, which is on the r²SCAN+rVV10 structures. For such cells it has no check against measurements."], "members": [{"member": "GeO₂", "r²SCAN+rVV10": 96.8, "PBEsol": 69.8, "LDA": 84.3, "HSE06": 74.3}, {"member": "SnO₂", "r²SCAN+rVV10": 140.4, "PBEsol": 120.6, "LDA": 137.6, "HSE06": 114.0}], "agreement": {"margin": 1.5, "all methods": {"on_each_member's_sign": {"agree": 2, "disagree": 0}, "on_each_pair's_order": {"agree": 1, "disagree": 0}}, "PBEsol against r²SCAN+rVV10": {"on_each_member's_sign": {"agree": 2, "disagree": 0}, "on_each_pair's_order": {"agree": 1, "disagree": 0}, "mean_difference": -23.4, "mean_absolute_difference_as_percent_of_the_mean_size": 19.7, "mean_absolute_difference_in_changes_between_members_as_percent_of_their_mean_size": 16.5}, "LDA against r²SCAN+rVV10": {"on_each_member's_sign": {"agree": 2, "disagree": 0}, "on_each_pair's_order": {"agree": 1, "disagree": 0}, "mean_difference": -7.65, "mean_absolute_difference_as_percent_of_the_mean_size": 6.5, "mean_absolute_difference_in_changes_between_members_as_percent_of_their_mean_size": 22.2}, "HSE06 against r²SCAN+rVV10": {"on_each_member's_sign": {"agree": 2, "disagree": 0}, "on_each_pair's_order": {"agree": 1, "disagree": 0}, "mean_difference": -24.5, "mean_absolute_difference_as_percent_of_the_mean_size": 20.6, "mean_absolute_difference_in_changes_between_members_as_percent_of_their_mean_size": 8.9}}}]}